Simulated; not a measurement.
{"formula": "Ba2Zn3Ga5", "space_group": "Ibam", "property": "plasma frequency and Fermi velocity", "method": {"name": "r²SCAN", "program": "The DFT code and BoltzTraP2 26.3.1", "known_error": "In our tests on 28 metals, its plasma frequencies missed the measured ones by 13% in the median and were mostly too high, most of all in the magnets Fe and FeSn, at 1.7 and 2.6 times the measured."}, "notes": ["BoltzTraP2 interpolated the bands from 12836 irreducible k-points. The sums over the Fermi surface are at 300 K, without spin–orbit coupling. The plasma frequency is Drude's, unscreened. All electrons are taken to have one mean free path λ, which isn't calculated. Correlations that make electrons heavier are left out."], "structure": {"cell": {"a": 10.937, "b": 12.683, "c": 6.34}, "sites": [["Ba", "8j", 0.2506, 0.1255, 0], ["Zn", "4a", 0, 0, 0.25], ["Zn", "8j", 0.1273, 0.3757, 0], ["Ga", "4b", 0.5, 0, 0.25], ["Ga", "8g", 0, 0.2483, 0.25], ["Ga", "8j", 0.1297, 0.8753, 0]], "relaxed_in": "r²SCAN", "starting_structure": "a guess, made by putting other elements into a known structure and scaling its cell"}, "values": {"plasma_frequency_eV": 4.1, "rms_fermi_velocity_1e5_m_per_s": 6.04, "resistivity_times_mean_free_path_1e-16_ohm_m2": 19.1, "lowest_plasma_frequency_eV": 3.77, "highest_plasma_frequency_eV": 4.36, "resistivity_times_mean_free_path_along_best_axis_1e-16_ohm_m2": 17.2, "resistivity_times_mean_free_path_along_worst_axis_1e-16_ohm_m2": 22.7}, "ground_state": {"method": "r²SCAN", "program": "dft", "energy_above_hull_meV_per_atom": 20, "magnetic_order": "none"}, "notes_on_the_results": {"notes": ["The plasma frequency is 4.36 eV along b, 4.14 along c and 3.77 along a, with a root mean square of 4.10. On their own k-mesh, these sums have 0.39 states per eV and atom at the Fermi level.", "The resistivity times λ is 17.2 × 10⁻¹⁶ Ω m² along b, 18.3 along c and 22.7 along a, with a harmonic mean of 19.1."]}, "run_times": {"this_property": ["r²SCAN single point with band energies, 22 runs (20 atoms, 96 k-points): from 20 s (bands at 231 k-points) to 4.0 min (bands at 1,503 k-points) on 16 vCPUs, summing to 54 min.", "BoltzTraP2, band interpolation and Boltzmann transport, 5 runs (20 atoms, 8 bands): from 5 s (38 irreducible k-points) to 23 s (1,619 irreducible k-points) on 4 vCPUs (AMD EPYC), summing to 50 s.", "BoltzTraP2, band interpolation and Boltzmann transport, 2 runs (20 atoms, 8 bands): 67 s (4,508 irreducible k-points) and 12 min (12,836 irreducible k-points) on 32 vCPUs.", "Together these used 21 vCPU-hours."]}}